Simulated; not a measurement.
{"series": "Wet etching by OH⁻, with 3 further water molecules: Si–NH₂, with NH₂ or OH on the centre", "what_changes": "the number of OH groups on the centre", "about": "These values are gathered from the members' own records, and the series may have further members that aren't given here. A pair of members is compared in the methods that have both. The methods disagree on it if two put it in opposite orders, each by more than any stated margin, and it's otherwise too close to tell if one is within that margin. Signs are counted likewise. A percentage is null where the mean size is within the margin. Agreement between methods doesn't show that they're right.", "quantities": [{"quantity": "the free-energy barrier at 25 °C, in kJ/mol, as the largest rise from the separate reactants, their complex or an intermediate", "methods_and_checks": ["Each cluster is a free molecule, whose name gives the bond that breaks after a dash, or as atoms 1 and 2 of its SMILES, and one step's rate isn't a film's etch rate. The functionals' values are def2-TZVPD single points by PySCF 2.15.1, in SMD water unless another continuum is named, on B3LYP-D4's structures, which a learned potential proposed, and with B3LYP-D4's vibrations. Any CCSD(T) is Psi4 1.11's DLPNO, with MP2's correction to the basis limit and ωB97M-V's solvation. The separate reactants are the cluster alone, and the etchant with its waters, each at 1 mol/L but for water, which is pure. Every method's barrier is along the path whose top is the lowest found by ωB97M-V, though it may start from a minimum beside that path, and every method's highest free energy is on that same path, which needn't be the lowest by the other methods. These calculations missed their check against measurements. ωB97M-V's barriers are 13 kJ/mol (17%) off on average for molecules in water, and order 49 of 53 clearly different pairs rightly, but its differences are about as far off as the measured ones are large. Against films' etch rates it's 27 kJ/mol (30%) off for Si, Ge and their compounds, and 44 (54%) too low for metals' oxides. It orders only 24 of 35 clear pairs of films rightly, and wrongly makes nitride faster than silica in dilute HF, and Ge slower than Si in H₂O₂.", "Water's own path also runs in such a bath, so a barrier above water's doesn't mean that this etchant slows the step."], "members": [{"member": "Si(NH₂)₃–NH₂", "note": "Associative.", "ωB97M-V": 70.4, "PBE0-D3(BJ)": 73.6, "r²SCAN-D4": 66.9, "LC-ωPBE-D3(BJ)": 77.3, "CCSD(T)": 74.5, "ωB97M-V in C-PCM": 72.8}, {"member": "Si(NH₂)₂(OH)–NH₂", "note": "Associative.", "ωB97M-V": 64.1, "PBE0-D3(BJ)": 66.7, "r²SCAN-D4": 60.4, "LC-ωPBE-D3(BJ)": 71.2, "CCSD(T)": 68.4, "ωB97M-V in C-PCM": 71.1}, {"member": "Si(NH₂)(OH)₂–NH₂", "note": "Associative.", "ωB97M-V": 48.0, "PBE0-D3(BJ)": 54.1, "r²SCAN-D4": 48.5, "LC-ωPBE-D3(BJ)": 54.3, "CCSD(T)": 51.6, "ωB97M-V in C-PCM": 48.7}, {"member": "Si(OH)₃–NH₂", "note": "Associative.", "ωB97M-V": 46.8, "PBE0-D3(BJ)": 52.6, "r²SCAN-D4": 50.9, "LC-ωPBE-D3(BJ)": 48.3, "CCSD(T)": 48.7, "ωB97M-V in C-PCM": 50.0}], "agreement": {"margin": 4.0, "all methods": {"on_each_member's_sign": {"agree": 4, "disagree": 0}, "on_each_pair's_order": {"agree": 4, "disagree": 0, "too_close_to_tell": 2}}, "PBE0-D3(BJ) against ωB97M-V": {"on_each_member's_sign": {"agree": 4, "disagree": 0}, "on_each_pair's_order": {"agree": 5, "disagree": 0, "too_close_to_tell": 1}, "mean_difference": 4.43, "mean_absolute_difference_as_percent_of_the_mean_size": 7.7, "mean_absolute_difference_in_changes_between_members_as_percent_of_their_mean_size": 15.1}, "r²SCAN-D4 against ωB97M-V": {"on_each_member's_sign": {"agree": 4, "disagree": 0}, "on_each_pair's_order": {"agree": 5, "disagree": 0, "too_close_to_tell": 1}, "mean_difference": -0.65, "mean_absolute_difference_as_percent_of_the_mean_size": 5.1, "mean_absolute_difference_in_changes_between_members_as_percent_of_their_mean_size": 31.5}, "LC-ωPBE-D3(BJ) against ωB97M-V": {"on_each_member's_sign": {"agree": 4, "disagree": 0}, "on_each_pair's_order": {"agree": 5, "disagree": 0, "too_close_to_tell": 1}, "mean_difference": 5.45, "mean_absolute_difference_as_percent_of_the_mean_size": 9.5, "mean_absolute_difference_in_changes_between_members_as_percent_of_their_mean_size": 20.0}, "CCSD(T) against ωB97M-V": {"on_each_member's_sign": {"agree": 4, "disagree": 0}, "on_each_pair's_order": {"agree": 5, "disagree": 0, "too_close_to_tell": 1}, "mean_difference": 3.48, "mean_absolute_difference_as_percent_of_the_mean_size": 6.1, "mean_absolute_difference_in_changes_between_members_as_percent_of_their_mean_size": 8.9}, "ωB97M-V in C-PCM against ωB97M-V": {"on_each_member's_sign": {"agree": 4, "disagree": 0}, "on_each_pair's_order": {"agree": 4, "disagree": 0, "too_close_to_tell": 2}, "mean_difference": 3.32, "mean_absolute_difference_as_percent_of_the_mean_size": 5.8, "mean_absolute_difference_in_changes_between_members_as_percent_of_their_mean_size": 22.7}}}, {"quantity": "the path's highest free energy above the separate reactants at 25 °C, in kJ/mol", "methods_and_checks": ["Each cluster is a free molecule, whose name gives the bond that breaks after a dash, or as atoms 1 and 2 of its SMILES, and one step's rate isn't a film's etch rate. The functionals' values are def2-TZVPD single points by PySCF 2.15.1, in SMD water unless another continuum is named, on B3LYP-D4's structures, which a learned potential proposed, and with B3LYP-D4's vibrations. Any CCSD(T) is Psi4 1.11's DLPNO, with MP2's correction to the basis limit and ωB97M-V's solvation. The separate reactants are the cluster alone, and the etchant with its waters, each at 1 mol/L but for water, which is pure. Every method's barrier is along the path whose top is the lowest found by ωB97M-V, though it may start from a minimum beside that path, and every method's highest free energy is on that same path, which needn't be the lowest by the other methods. These calculations missed their check against measurements. ωB97M-V's barriers are 13 kJ/mol (17%) off on average for molecules in water, and order 49 of 53 clearly different pairs rightly, but its differences are about as far off as the measured ones are large. Against films' etch rates it's 27 kJ/mol (30%) off for Si, Ge and their compounds, and 44 (54%) too low for metals' oxides. It orders only 24 of 35 clear pairs of films rightly, and wrongly makes nitride faster than silica in dilute HF, and Ge slower than Si in H₂O₂.", "Water's own path also runs in such a bath, so a barrier above water's doesn't mean that this etchant slows the step."], "members": [{"member": "Si(NH₂)₃–NH₂", "ωB97M-V": 70.4, "PBE0-D3(BJ)": 73.6, "r²SCAN-D4": 66.9, "LC-ωPBE-D3(BJ)": 77.3, "CCSD(T)": 74.5, "ωB97M-V in C-PCM": 72.8}, {"member": "Si(NH₂)₂(OH)–NH₂", "ωB97M-V": 64.1, "PBE0-D3(BJ)": 66.7, "r²SCAN-D4": 60.4, "LC-ωPBE-D3(BJ)": 71.2, "CCSD(T)": 68.4, "ωB97M-V in C-PCM": 71.1}, {"member": "Si(NH₂)(OH)₂–NH₂", "ωB97M-V": 48.0, "PBE0-D3(BJ)": 51.4, "r²SCAN-D4": 44.8, "LC-ωPBE-D3(BJ)": 54.3, "CCSD(T)": 51.6, "ωB97M-V in C-PCM": 48.7}, {"member": "Si(OH)₃–NH₂", "ωB97M-V": 41.7, "PBE0-D3(BJ)": 45.2, "r²SCAN-D4": 38.9, "LC-ωPBE-D3(BJ)": 48.3, "CCSD(T)": 44.3, "ωB97M-V in C-PCM": 43.4}], "agreement": {"margin": 4.0, "all methods": {"on_each_member's_sign": {"agree": 4, "disagree": 0}, "on_each_pair's_order": {"agree": 5, "disagree": 0, "too_close_to_tell": 1}}, "PBE0-D3(BJ) against ωB97M-V": {"on_each_member's_sign": {"agree": 4, "disagree": 0}, "on_each_pair's_order": {"agree": 6, "disagree": 0}, "mean_difference": 3.17, "mean_absolute_difference_as_percent_of_the_mean_size": 5.7, "mean_absolute_difference_in_changes_between_members_as_percent_of_their_mean_size": 2.8}, "r²SCAN-D4 against ωB97M-V": {"on_each_member's_sign": {"agree": 4, "disagree": 0}, "on_each_pair's_order": {"agree": 6, "disagree": 0}, "mean_difference": -3.3, "mean_absolute_difference_as_percent_of_the_mean_size": 5.9, "mean_absolute_difference_in_changes_between_members_as_percent_of_their_mean_size": 2.9}, "LC-ωPBE-D3(BJ) against ωB97M-V": {"on_each_member's_sign": {"agree": 4, "disagree": 0}, "on_each_pair's_order": {"agree": 6, "disagree": 0}, "mean_difference": 6.72, "mean_absolute_difference_as_percent_of_the_mean_size": 12.0, "mean_absolute_difference_in_changes_between_members_as_percent_of_their_mean_size": 2.6}, "CCSD(T) against ωB97M-V": {"on_each_member's_sign": {"agree": 4, "disagree": 0}, "on_each_pair's_order": {"agree": 6, "disagree": 0}, "mean_difference": 3.65, "mean_absolute_difference_as_percent_of_the_mean_size": 6.5, "mean_absolute_difference_in_changes_between_members_as_percent_of_their_mean_size": 5.5}, "ωB97M-V in C-PCM against ωB97M-V": {"on_each_member's_sign": {"agree": 4, "disagree": 0}, "on_each_pair's_order": {"agree": 5, "disagree": 0, "too_close_to_tell": 1}, "mean_difference": 2.95, "mean_absolute_difference_as_percent_of_the_mean_size": 5.3, "mean_absolute_difference_in_changes_between_members_as_percent_of_their_mean_size": 19.2}}}]}